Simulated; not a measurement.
{"material": "P4₂/mnm TiO₂(100) on P-4m2 AlInP₂(001) [zincblende (100)]", "family": "junctions of semiconductors and insulators", "design": {"substrate": "AlInP2", "film": "TiO2", "fit": 1}, "method": "One abrupt interface between two stoichiometric slabs in vacuum, at 0 K, with the film strained to the substrate. Indices are on the axes of each space group's standard setting. Each crystal was relaxed beforehand in r²SCAN+rVV10 in VASP. The learned potential PET-MAD ranked its faces and endings, and with D3 chose the arrangement, and but for magnetic metals and some other magnets set the film's thinning and inner displacements and each slab's far face, which DFT holds as they are. r²SCAN+rVV10 in our DFT code (PAW, 480 eV, dipole correction) relaxed up to 6 Å on each side of the interface, and the same atoms of each slab alone, for up to three pairs of endings. The values are those of the pair with the highest work of separation less the cost of its two cuts, which is the potential's less what the bare slabs gain in DFT. Band edges are those of the unstrained bulk crystals in HSE06, plus any spin–orbit shift from r²SCAN in VASP, lined up by the atoms' potentials in each slab's middle, and followed to the interface along any field there.", "check_against_measurements": {"summary": "The valence offsets were compared with published measurements on 103 pairs, whatever face was measured, and the conduction offsets on 40, many of them derived from measured gaps. They were 0.91 and 0.93 eV off (root mean square). Half of the valence offsets were within 0.38 eV, but 19 missed by over 1 eV, and the worst by 3.9 eV. Sorted afterwards, those with a face that is said to be made neutral by a partly filled plane, or with a warning of a field, did no better than predicting no change, and those with a gap of over 6 eV were about 1.2 eV off. The work and the dipole are unchecked. About a fifth of the library was added after this comparison: most of its magnets, ordered alloys and semimetals, every crystal of over 24 atoms, and those with Pr, Nd or a noble gas.", "properties": {"valence offset": {"bar": "missed, with a mean error in a change of 0.92 eV, against a bar of 0.35 and 1.76 for predicting no change", "least_change_taken_as_resolved": "0.95 eV"}, "conduction offset": {"bar": "missed, with a mean error in a change of 0.70 eV, against a bar of 0.35 and 1.42 for predicting no change", "least_change_taken_as_resolved": "0.95 eV"}}}, "warnings": ["Under this face, AlInP₂'s ordered cell has planes with unlike shares of In and Al, where a random alloy's are alike. So its bare levels and the values belong to this ordering and ending, and needn't be the alloy's.", "AlInP₂ is a small ordered cell, which stands for a crystal whose mixed atoms are usually disordered. Its gap and band edges may differ from a random one's by a few tenths of an eV.", "Nothing tests how far the two crystals would react in time, or whether this interface could be grown. Other faces, endings or oxygen contents can give very different values."], "caution": "Some of these results are doubtful; see the notes after them.", "substrate": {"formula": "AlInP2", "space_group": "P-4m2", "lattice_lengths_A": [4.0, 4.0, 5.688], "face": "(001)", "cells_in_the_ending": 2, "outer_planes_before_relaxing": "In, P₂ at 1.5 Å, Al₂ at 2.8 Å", "on_the_relaxed_bare_face": "each element's outermost atom lies at a depth of 0.0 Å for In, 0.3 Å for P and 1.7 Å for Al", "hse06_gap_eV": 2.19, "r2scan_rvv10_gap_without_spin_orbit_coupling_eV": 1.84, "spin_orbit_coupling_included": true, "bare_ionisation_energy_eV": 5.24, "bare_electron_affinity_eV": 3.06}, "film": {"formula": "TiO2", "space_group": "P4_2/mnm", "lattice_lengths_A": [4.587, 4.587, 2.957], "face": "(100)", "cells_in_the_ending": 1, "outer_planes_before_relaxing": "O, Ti at 0.9 Å, O at 1.8 Å, O at 2.3 Å", "on_the_relaxed_bare_face": "each element's outermost atom lies at a depth of 0.0 Å for O and 1.0 Å for Ti", "note": "The lattice lengths are the unstrained crystal's, and the bare levels the strained film's.", "hse06_gap_eV": 3.37, "r2scan_rvv10_gap_without_spin_orbit_coupling_eV": 2.21, "spin_orbit_coupling_included": false, "bare_ionisation_energy_eV": 8.46, "bare_electron_affinity_eV": 5.09}, "fit": "7 cells of TiO₂(100) on 6 of AlInP₂(001), with [01-1] along [110], in 96.0 Å² and 264 atoms; the film is strained by +3.8% and −2.6% in the plane and −0.8% along its normal", "values": {"valence_offset_eV": -2.25, "conduction_offset_eV": -1.06, "work_of_separation_J_per_m2": 0.41, "shortest_distance_across_A": 2.17, "interface_dipole_eV": 0.97, "alignment": "staggered (type II), with the lower conduction edge in TiO₂ and the higher valence edge in AlInP₂"}, "standard_errors": {}, "definitions": {"valence_offset_eV": "The film's valence edge less the substrate's.", "conduction_offset_eV": "The film's conduction edge less the substrate's.", "work_of_separation_J_per_m2": "The energy to part the interface into two relaxed slabs, with the film still strained.", "shortest_distance_across_A": "The shortest distance between an atom of the substrate and one of the film.", "interface_dipole_eV": "How far joining raises the film's levels against the substrate's, from where a common vacuum level puts them."}, "search": ["the learned potential PET-MAD, with D3's dispersion, relaxed 32 placings, and has a work of separation of 0.60 J/m² for this one", "AlInP₂(001) is made neutral by a partly filled outer plane, and ends, before relaxing and in 2 cells of its face, in In, P₂ at 1.5 Å, Al₂ at 2.8 Å", "TiO₂ ends, before relaxing and in one cell of its face, in O, Ti at 0.9 Å, O at 1.8 Å, O at 2.3 Å", "AlInP₂'s indices are on its ordered cell's axes, and its (001) is the (100) face of its parent zincblende"], "other_endings": [], "bonding": "shortest distance across 2.17 Å (O–In, the film's atom first); contacts within 1.17 times their covalent radii and 0.7 Å of both atoms' shortest: O–In 5.2 per nm² at 2.17–2.26 Å", "structure": {"cell_A": [[4.0, 4.0, 0.0], [-11.999, 11.999, 0.0], [0.0, 0.0, 53.76]], "symbols": "In P P Al Al P P In In P P Al Al P P In In P P Al Al P P In In P P Al Al P P In In P P Al Al P P In In P P Al Al P P In In P P Al Al P P In In P P Al Al P P In In P P Al Al P P In In P P Al Al P P In In P P Al Al P P In In P P Al Al P P In O Ti O O Ti O O Ti O O Ti O O Ti O O Ti O O Ti O O Ti O O Ti O O Ti O O Ti O O Ti O O Ti O O Ti O O Ti O O Ti O O Ti O O Ti O O Ti O O Ti O O Ti O O Ti O O Ti O O Ti O O Ti O O Ti O O Ti O O Ti O O Ti O O Ti O O Ti O O Ti O O Ti O O Ti O O Ti O O Ti O O Ti O O Ti O O Ti O O Ti O O Ti O O Ti O O Ti O O Ti O O Ti O O Ti O O Ti O O Ti O O Ti O O Ti O O Ti O O Ti O O Ti O O Ti O O Ti O O Ti O", "substrate_atoms": 96, "positions_from_the_learned_potential_A": [[-0.0, 0.01, 6.52], [-0.0, 5.65, 6.82], [-0.0, 2.36, 6.82], [2.0, 2.0, 8.18], [2.0, 6.0, 8.18], [2.02, 4.0, 9.5], [-2.02, 4.0, 9.5], [0.0, 0.0, 11.04], [-0.0, 4.0, 11.04], [0.0, 6.0, 12.59], [-0.0, 2.0, 12.59], [2.0, 2.0, 13.89], [2.0, 6.0, 13.89], [2.0, 4.0, 15.18], [-2.0, 4.0, 15.18], [0.0, 0.0, 16.73], [-0.0, 4.0, 16.73], [0.0, 6.0, 18.28], [-0.0, 2.0, 18.28], [2.0, 2.0, 19.57], [2.0, 6.0, 19.57], [2.0, 4.0, 20.87], [-2.0, 4.0, 20.87], [-8.02, 15.9, 22.47], [-0.02, 3.76, 22.36], [-0.12, 5.85, 23.71], [-0.19, 1.89, 24.04], [1.81, 1.93, 25.38], [1.65, 5.75, 25.19], [1.64, 3.92, 26.73], [-2.82, 3.95, 26.17], [-0.71, 3.45, 27.53], [-4.0, 4.01, 6.52], [-4.0, 9.65, 6.82], [-4.0, 6.36, 6.82], [-2.0, 6.0, 8.18], [-2.0, 10.0, 8.18], [-1.98, 8.0, 9.5], [-6.02, 8.0, 9.5], [-0.0, 8.0, 11.04], [-4.0, 8.0, 11.04], [-4.0, 10.0, 12.59], [-4.0, 6.0, 12.59], [-2.0, 6.0, 13.89], [-2.0, 10.0, 13.89], [-2.0, 8.0, 15.18], [-6.0, 8.0, 15.18], [-0.0, 8.0, 16.73], [-4.0, 8.0, 16.73], [-4.0, 10.0, 18.28], [-4.0, 6.0, 18.28], [-2.0, 6.0, 19.57], [-2.0, 10.0, 19.57], [-2.0, 8.0, 20.87], [-6.0, 8.0, 20.87], [-4.0, 4.02, 22.4], [-3.98, 8.24, 22.38], [-3.8, 10.1, 24.1], [-3.92, 6.17, 23.75], [-2.01, 6.0, 25.05], [-5.65, 6.23, 25.28], [-1.16, 8.02, 26.21], [-5.55, 8.08, 26.88], [-3.2, 8.47, 27.74], [-8.0, 8.01, 6.52], [-8.0, 13.65, 6.82], [-8.0, 10.36, 6.82], [-6.0, 10.0, 8.18], [-6.0, 14.0, 8.18], [-5.98, 12.0, 9.5], [-10.01, 12.0, 9.5], [-4.0, 12.0, 11.04], [-8.0, 12.0, 11.04], [-8.0, 14.0, 12.59], [-8.0, 10.0, 12.59], [-6.0, 10.0, 13.89], [-6.0, 14.0, 13.89], [-6.0, 12.0, 15.18], [-10.0, 12.0, 15.18], [-4.0, 12.0, 16.73], [-8.0, 12.0, 16.73], [-8.0, 14.0, 18.28], [-8.0, 10.0, 18.28], [-6.0, 10.0, 19.57], [-6.0, 14.0, 19.57], [-6.0, 12.0, 20.87], [-10.0, 12.0, 20.87], [-7.98, 8.08, 22.49], [-8.0, 11.98, 22.49], [-8.09, 13.95, 24.07], [-7.89, 10.02, 24.11], [-5.79, 10.06, 25.46], [-6.01, 13.99, 25.35], [-5.65, 12.06, 26.73], [-10.39, 11.95, 26.71], [-8.03, 11.99, 27.24], [-10.44, 12.85, 47.24], [1.74, 2.35, 46.24], [-8.81, 13.23, 45.44], [0.5, 2.03, 44.92], [-0.21, 0.36, 44.02], [-8.72, 14.78, 43.1], [-10.71, 12.78, 42.65], [1.82, 2.38, 41.72], [-9.03, 13.16, 40.8], [0.4, 2.01, 40.37], [-0.18, 0.38, 39.45], [-8.76, 14.75, 38.53], [-10.76, 12.76, 38.09], [1.82, 2.38, 37.17], [-9.03, 13.16, 36.25], [0.4, 2.01, 35.82], [-0.18, 0.38, 34.9], [-8.7, 14.8, 33.92], [-10.7, 12.8, 33.52], [1.87, 2.38, 32.65], [-8.89, 13.2, 31.72], [0.63, 2.05, 31.22], [-0.23, 0.37, 30.27], [-8.44, 14.83, 29.35], [0.99, 3.71, 47.24], [1.17, 5.2, 46.24], [2.61, 4.09, 45.44], [-0.07, 4.89, 44.92], [-0.78, 3.22, 44.02], [-1.29, 1.63, 43.1], [0.71, 3.64, 42.65], [1.25, 5.24, 41.72], [2.4, 4.02, 40.8], [-0.17, 4.87, 40.37], [-0.75, 3.24, 39.45], [-1.33, 1.61, 38.53], [0.66, 3.61, 38.09], [1.25, 5.24, 37.17], [2.4, 4.02, 36.25], [-0.17, 4.87, 35.82], [-0.75, 3.24, 34.9], [-1.28, 1.64, 33.93], [0.73, 3.64, 33.5], [1.29, 5.23, 32.65], [2.51, 4.09, 31.59], [0.02, 4.99, 31.25], [-0.65, 3.27, 30.62], [-0.78, 1.95, 29.23], [0.42, 6.56, 47.24], [-3.41, 4.06, 46.24], [-1.96, 2.95, 45.44], [-0.64, 7.75, 44.92], [-1.35, 6.08, 44.02], [-1.86, 4.49, 43.1], [0.14, 6.5, 42.65], [-3.32, 4.1, 41.72], [-2.17, 2.87, 40.8], [-0.74, 7.73, 40.37], [-1.32, 6.1, 39.45], [-1.9, 4.47, 38.53], [0.09, 6.47, 38.09], [-3.32, 4.1, 37.17], [-2.17, 2.87, 36.25], [-0.74, 7.73, 35.82], [-1.32, 6.1, 34.9], [-1.87, 4.49, 33.92], [0.15, 6.5, 33.51], [-3.3, 4.08, 32.66], [-2.04, 2.9, 31.69], [-0.5, 7.73, 31.11], [-1.4, 6.1, 30.38], [-1.35, 4.59, 29.3], [-4.72, 8.28, 47.24], [-4.55, 9.78, 46.24], [-3.1, 8.66, 45.44], [-5.78, 9.46, 44.92], [-6.5, 7.79, 44.02], [-3.0, 10.2, 43.1], [-5.0, 8.21, 42.65], [-4.47, 9.81, 41.72], [-3.31, 8.59, 40.8], [-5.88, 9.44, 40.37], [-6.47, 7.81, 39.45], [-3.05, 10.18, 38.53], [-5.05, 8.18, 38.09], [-4.47, 9.81, 37.17], [-3.31, 8.59, 36.25], [-5.88, 9.44, 35.82], [-6.47, 7.81, 34.9], [-3.02, 10.2, 33.94], [-5.03, 8.19, 33.47], [-4.49, 9.81, 32.6], [-3.17, 8.6, 31.75], [-5.67, 9.45, 31.09], [-6.6, 7.77, 30.21], [-2.78, 10.07, 29.3], [-4.15, 5.42, 47.24], [-3.98, 6.92, 46.24], [-2.53, 5.8, 45.44], [-5.21, 6.61, 44.92], [-1.93, 8.93, 44.02], [-2.43, 7.35, 43.1], [-4.43, 5.36, 42.65], [-3.9, 6.96, 41.72], [-2.74, 5.73, 40.8], [-5.31, 6.59, 40.37], [-1.9, 8.95, 39.45], [-2.48, 7.33, 38.53], [-4.48, 5.33, 38.09], [-3.9, 6.96, 37.17], [-2.74, 5.73, 36.25], [-5.31, 6.59, 35.82], [-1.9, 8.95, 34.9], [-2.46, 7.32, 33.93], [-4.48, 5.33, 33.43], [-3.9, 6.96, 32.63], [-2.66, 5.73, 31.63], [-5.11, 6.69, 31.07], [-1.85, 8.98, 30.6], [-2.26, 7.45, 29.4], [-5.3, 11.14, 47.24], [-5.12, 12.63, 46.24], [-3.67, 11.52, 45.44], [-6.35, 12.32, 44.92], [-7.07, 10.65, 44.02], [-7.57, 9.06, 43.1], [-5.57, 11.07, 42.65], [-5.04, 12.67, 41.72], [-3.89, 11.44, 40.8], [-6.45, 12.3, 40.37], [-7.04, 10.67, 39.45], [-7.62, 9.04, 38.53], [-5.62, 11.04, 38.09], [-5.04, 12.67, 37.17], [-3.89, 11.44, 36.25], [-6.45, 12.3, 35.82], [-7.04, 10.67, 34.9], [-7.57, 9.05, 33.93], [-5.59, 11.06, 33.46], [-5.01, 12.66, 32.6], [-3.77, 11.44, 31.6], [-6.21, 12.39, 31.14], [-7.07, 10.63, 30.45], [-7.43, 9.18, 29.38], [-9.87, 9.99, 47.24], [-9.69, 11.49, 46.24], [-8.24, 10.38, 45.44], [-10.92, 11.18, 44.92], [-7.64, 13.51, 44.02], [-8.15, 11.92, 43.1], [-6.14, 13.93, 42.65], [-9.61, 11.53, 41.72], [-8.46, 10.3, 40.8], [-11.03, 11.16, 40.37], [-7.61, 13.53, 39.45], [-8.19, 11.9, 38.53], [-6.19, 13.9, 38.09], [-9.61, 11.53, 37.17], [-8.46, 10.3, 36.25], [-11.03, 11.16, 35.82], [-7.61, 13.53, 34.9], [-8.16, 11.92, 33.95], [-6.16, 13.91, 33.47], [-9.63, 11.52, 32.65], [-8.33, 10.35, 31.72], [-10.82, 11.28, 31.14], [-7.64, 13.55, 30.46], [-7.89, 12.02, 29.4]], "relaxed_positions_A": [[-0.0, 0.01, 6.52], [-0.0, 5.65, 6.82], [-0.0, 2.36, 6.82], [2.0, 2.0, 8.18], [2.0, 6.0, 8.18], [2.02, 4.0, 9.5], [-2.02, 4.0, 9.5], [0.0, 0.0, 11.04], [0.0, 4.0, 11.04], [0.0, 6.0, 12.59], [0.0, 2.0, 12.59], [2.0, 2.0, 13.89], [2.0, 6.0, 13.89], [2.0, 4.0, 15.18], [-2.0, 4.0, 15.18], [0.0, 0.0, 16.73], [0.0, 4.0, 16.73], [0.0, 6.0, 18.28], [0.0, 2.0, 18.28], [2.0, 2.0, 19.57], [2.0, 6.0, 19.57], [2.0, 4.0, 20.87], [-2.0, 4.0, 20.87], [-8.01, 15.92, 22.45], [-0.02, 3.78, 22.36], [-0.12, 5.86, 23.72], [-0.18, 1.9, 24.04], [1.83, 1.93, 25.37], [1.67, 5.75, 25.18], [1.64, 3.92, 26.74], [-2.84, 3.96, 26.2], [-0.71, 3.44, 27.54], [-4.0, 4.01, 6.52], [-4.0, 9.65, 6.82], [-4.0, 6.36, 6.82], [-2.0, 6.0, 8.18], [-2.0, 10.0, 8.18], [-1.98, 8.0, 9.5], [-6.02, 8.0, 9.5], [0.0, 8.0, 11.04], [-4.0, 8.0, 11.04], [-4.0, 10.0, 12.59], [-4.0, 6.0, 12.59], [-2.0, 6.0, 13.89], [-2.0, 10.0, 13.89], [-2.0, 8.0, 15.18], [-6.0, 8.0, 15.18], [0.0, 8.0, 16.73], [-4.0, 8.0, 16.73], [-4.0, 10.0, 18.28], [-4.0, 6.0, 18.28], [-2.0, 6.0, 19.57], [-2.0, 10.0, 19.57], [-2.0, 8.0, 20.87], [-6.0, 8.0, 20.87], [-4.0, 4.02, 22.39], [-3.98, 8.23, 22.37], [-3.81, 10.1, 24.09], [-3.92, 6.16, 23.75], [-2.01, 6.0, 25.06], [-5.67, 6.23, 25.27], [-1.16, 8.02, 26.24], [-5.56, 8.09, 26.87], [-3.22, 8.48, 27.76], [-8.0, 8.01, 6.52], [-8.0, 13.65, 6.82], [-8.0, 10.36, 6.82], [-6.0, 10.0, 8.18], [-6.0, 14.0, 8.18], [-5.98, 12.0, 9.5], [-10.01, 12.0, 9.5], [-4.0, 12.0, 11.04], [-8.0, 12.0, 11.04], [-8.0, 14.0, 12.59], [-8.0, 10.0, 12.59], [-6.0, 10.0, 13.89], [-6.0, 14.0, 13.89], [-6.0, 12.0, 15.18], [-10.0, 12.0, 15.18], [-4.0, 12.0, 16.73], [-8.0, 12.0, 16.73], [-8.0, 14.0, 18.28], [-8.0, 10.0, 18.28], [-6.0, 10.0, 19.57], [-6.0, 14.0, 19.57], [-6.0, 12.0, 20.87], [-10.0, 12.0, 20.87], [-7.98, 8.06, 22.47], [-8.0, 11.98, 22.47], [-8.08, 13.96, 24.06], [-7.89, 10.01, 24.09], [-5.8, 10.07, 25.43], [-6.0, 13.99, 25.33], [-5.66, 12.06, 26.72], [-10.39, 11.95, 26.69], [-8.03, 12.0, 27.23], [-10.42, 12.86, 47.25], [1.76, 2.35, 46.24], [-8.79, 13.24, 45.44], [0.53, 2.04, 44.92], [-0.19, 0.37, 44.02], [-8.7, 14.78, 43.1], [-10.69, 12.79, 42.66], [1.84, 2.39, 41.73], [-9.01, 13.16, 40.81], [0.42, 2.02, 40.37], [-0.16, 0.39, 39.45], [-8.74, 14.76, 38.53], [-10.74, 12.76, 38.1], [1.84, 2.39, 37.18], [-9.01, 13.16, 36.26], [0.42, 2.02, 35.82], [-0.16, 0.39, 34.9], [-8.71, 14.8, 33.95], [-10.72, 12.79, 33.54], [1.88, 2.39, 32.66], [-8.89, 13.19, 31.72], [0.63, 2.06, 31.23], [-0.21, 0.37, 30.28], [-8.44, 14.83, 29.36], [1.01, 3.71, 47.25], [1.19, 5.21, 46.24], [2.64, 4.1, 45.44], [-0.05, 4.9, 44.92], [-0.76, 3.23, 44.02], [-1.27, 1.64, 43.1], [0.74, 3.65, 42.66], [1.27, 5.25, 41.73], [2.42, 4.02, 40.81], [-0.15, 4.88, 40.37], [-0.73, 3.25, 39.45], [-1.31, 1.62, 38.53], [0.69, 3.62, 38.1], [1.27, 5.25, 37.18], [2.42, 4.02, 36.26], [-0.15, 4.88, 35.82], [-0.73, 3.25, 34.9], [-1.29, 1.64, 33.96], [0.7, 3.64, 33.52], [1.31, 5.24, 32.66], [2.52, 4.08, 31.6], [0.01, 4.97, 31.26], [-0.65, 3.27, 30.62], [-0.77, 1.95, 29.23], [0.44, 6.57, 47.25], [-3.38, 4.07, 46.24], [-1.94, 2.95, 45.44], [-0.62, 7.75, 44.92], [-1.33, 6.08, 44.02], [-1.84, 4.5, 43.1], [0.16, 6.5, 42.66], [-3.3, 4.1, 41.73], [-2.15, 2.88, 40.81], [-0.72, 7.73, 40.37], [-1.3, 6.1, 39.45], [-1.88, 4.47, 38.53], [0.11, 6.48, 38.1], [-3.3, 4.1, 37.18], [-2.15, 2.88, 36.26], [-0.72, 7.73, 35.82], [-1.3, 6.1, 34.9], [-1.88, 4.49, 33.94], [0.13, 6.5, 33.53], [-3.28, 4.09, 32.67], [-2.04, 2.89, 31.69], [-0.5, 7.74, 31.11], [-1.39, 6.1, 30.39], [-1.34, 4.6, 29.29], [-4.7, 8.28, 47.25], [-4.53, 9.78, 46.24], [-3.08, 8.67, 45.44], [-5.76, 9.47, 44.92], [-6.48, 7.8, 44.02], [-2.98, 10.21, 43.1], [-4.98, 8.22, 42.66], [-4.45, 9.82, 41.73], [-3.29, 8.59, 40.81], [-5.86, 9.45, 40.37], [-6.45, 7.82, 39.45], [-3.03, 10.19, 38.53], [-5.03, 8.19, 38.1], [-4.45, 9.82, 37.18], [-3.29, 8.59, 36.26], [-5.86, 9.45, 35.82], [-6.45, 7.82, 34.9], [-3.03, 10.2, 33.96], [-5.04, 8.19, 33.49], [-4.47, 9.82, 32.6], [-3.16, 8.61, 31.76], [-5.67, 9.45, 31.1], [-6.59, 7.78, 30.22], [-2.78, 10.08, 29.3], [-4.13, 5.43, 47.25], [-3.96, 6.92, 46.24], [-2.51, 5.81, 45.44], [-5.19, 6.61, 44.92], [-1.9, 8.94, 44.02], [-2.41, 7.35, 43.1], [-4.41, 5.36, 42.66], [-3.87, 6.96, 41.73], [-2.72, 5.74, 40.81], [-5.29, 6.59, 40.37], [-1.87, 8.96, 39.45], [-2.45, 7.33, 38.53], [-4.46, 5.33, 38.1], [-3.87, 6.96, 37.18], [-2.72, 5.74, 36.26], [-5.29, 6.59, 35.82], [-1.87, 8.96, 34.9], [-2.47, 7.32, 33.96], [-4.5, 5.33, 33.46], [-3.88, 6.97, 32.64], [-2.65, 5.73, 31.64], [-5.11, 6.68, 31.08], [-1.84, 8.98, 30.59], [-2.25, 7.45, 29.41], [-5.27, 11.14, 47.25], [-5.1, 12.64, 46.24], [-3.65, 11.52, 45.44], [-6.33, 12.33, 44.92], [-7.05, 10.65, 44.02], [-7.55, 9.07, 43.1], [-5.55, 11.08, 42.66], [-5.02, 12.68, 41.73], [-3.86, 11.45, 40.81], [-6.43, 12.3, 40.37], [-7.02, 10.67, 39.45], [-7.6, 9.05, 38.53], [-5.6, 11.05, 38.1], [-5.02, 12.68, 37.18], [-3.86, 11.45, 36.26], [-6.43, 12.3, 35.82], [-7.02, 10.67, 34.9], [-7.58, 9.06, 33.96], [-5.6, 11.06, 33.49], [-5.0, 12.67, 32.61], [-3.76, 11.44, 31.61], [-6.22, 12.38, 31.17], [-7.06, 10.64, 30.45], [-7.42, 9.18, 29.39], [-9.85, 10.0, 47.25], [-9.67, 11.5, 46.24], [-8.22, 10.38, 45.44], [-10.9, 11.18, 44.92], [-7.62, 13.51, 44.02], [-8.12, 11.92, 43.1], [-6.12, 13.93, 42.66], [-9.59, 11.53, 41.73], [-8.43, 10.31, 40.81], [-11.0, 11.16, 40.37], [-7.59, 13.53, 39.45], [-8.17, 11.9, 38.53], [-6.17, 13.9, 38.1], [-9.59, 11.53, 37.18], [-8.43, 10.31, 36.26], [-11.0, 11.16, 35.82], [-7.59, 13.53, 34.9], [-8.16, 11.92, 33.97], [-6.18, 13.91, 33.5], [-9.61, 11.53, 32.65], [-8.33, 10.34, 31.72], [-10.83, 11.28, 31.15], [-7.63, 13.55, 30.47], [-7.88, 12.02, 29.4]], "largest_force_eV_per_A": 0.065}, "notes_on_the_results": {"warnings": ["AlInP₂'s bare levels, and so the dipole, are those of its partly filled plane, and may be far from a real surface's. So may the line-up, where the crystals hardly bond.", "The slab of TiO₂ carries a field, by which its levels are put 0.19 eV lower at the interface than in its middle. The values are less sure for that.", "The joined cell has next to no gap in r²SCAN, so the offsets depend on how the states there are filled."]}, "run_times": ["structure search with the learned potential PET-MAD and D3 (264 atoms): 624 s on 16 vCPUs (AMD EPYC).", "r²SCAN+rVV10 potentials and edges of a bulk crystal in our DFT code, 2 runs (4 to 6 atoms): 4 to 5 s each on 16 vCPUs (AMD EPYC).", "HSE06 band edges of a bulk crystal in our DFT code, 2 runs (4 to 6 atoms): 6 to 7 s each on 16 vCPUs (AMD EPYC).", "r²SCAN+rVV10 relaxation of a slab in our DFT code, 3 runs (96 to 264 atoms): 133 to 2,795 s each on 16 vCPUs (AMD EPYC, Intel Xeon).", "r²SCAN+rVV10 single point of a slab in our DFT code, 3 runs (96 to 264 atoms): 37 to 620 s each on 16 vCPUs (AMD EPYC, Intel Xeon)."]}